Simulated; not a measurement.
{"reaction": "Ru(C6H6) + Si2H6 → Ru(C6H6)(SiH3)2", "what": "Oxidative addition in the gas: the metal inserts into the Si–SiH3 bond of Si2H6.", "abbreviations": {"C6H6": "benzene, C6H6"}, "about": "One reaction of two uncharged molecules in the gas. The first is a precursor for atomic layer or chemical vapour deposition, a fragment of one or the product of its earlier exchanges, and the other a co-reactant, etchant, by-product or radical that it may meet. Such reactions run where doses overlap, and are only analogues of those on a surface. The reaction was listed by rule, so the same pair may react faster in another way, and its molecules may never have been made. Each is taken as a monomer, though some, such as BH3 and many of Al's, dimerise. Formulas show which atoms are joined, and no multiple bonds.", "method": {"program": "PySCF 2.15.1, in Gaussian basis sets with density fitting. Elements beyond Kr have scalar-relativistic core potentials, and lighter ones no relativity.", "search": "The learned potential OrbMol-v2 searched each molecule's shapes, conformers and spins. It sought the path from random guesses with the bonds half made, and by drawing the free molecules together, and followed each saddle down on both sides. Isomers of one complex are taken to interconvert freely.", "structures": "The lowest few forms of each molecule and the lowest path's saddles were relaxed in ωB97X-D3(BJ), in def2-TZVP with def2-SVP on C and H. So were that path's intermediates, and the reactants' complex and the deepest one where the potential binds them by over 34 kJ/mol, in one whole spin. That functional also gave the harmonic vibrations (by finite differences), the dipoles, the Mayer bond orders and the Hirshfeld charges, whose free atoms are spherical, spin-restricted Hartree–Fock ones. A structure that is marked as repeated is ωB97X-V's instead, as are its vibrations.", "energies": "Single points on those structures in def2-TZVPD, with no counterpoise correction. ωB97M-V is the main method, and each molecule has the spin that is lowest in it. Open shells are unrestricted, and so is a singlet saddle, pair's complex or molecule with a partly filled d shell, where ωB97X-D3(BJ) finds that lower. Those states were tested for stability only in that functional, from which the others start. The d⁰ molecules of Cr, Ru and Os were tested too, unless a doubt says otherwise, but are taken as open shells only where all four functionals prefer that by 8 kJ/mol or more, since exact exchange favours it. Other singlet molecules are restricted and untested. r²SCAN has no exact exchange, and usually puts barriers too low. Spin–orbit coupling is left out, but for the levels of free O, OH and halogen atoms, which are from separate first-order PBE0 runs in our DFT code.", "thermal_terms": "Ideal gases at 1 bar, of rigid rotors with unscaled harmonic vibrations, each in one conformer. The entropy of modes under about 100 cm⁻¹ is damped by Grimme's formula. All the methods share these terms.", "rates": "Transition-state theory from the free reactants over each saddle, with Eckart's tunnelling. That is in series with their meeting, as hard spheres 5 Å across, and with the products' parting, by detailed balance with such a meeting (or for a single product, with its falling apart at kT/h). They're forward rates, in the limit of high pressure, with any complex in a steady state. An error of 10 kJ/mol changes one eightfold at 300 °C. The shared entropies' error can be tenfold too, and isn't in the spread."}, "known_errors": ["Against measurements on small molecules, ωB97M-V missed three of our five marks. Its reaction enthalpies are off by 7 kJ/mol on average (8%) in 27 cases with no transition metal, which passed, and by 20 (24%) in 14 with one, which missed. Its 16 rates of abstraction are off threefold on average, which passed. Its 12 other rates are off twentyfold, and their changes between like cases by 106%, which missed. The worst are its only two of transition metals: Ti(NMe2)4 with NH3 is ten million times too slow, for no known reason, and Fe(CO)4 with H2, which changes spin, 20,000 times too fast. Its 20 activation energies are off by 7 kJ/mol (42%), which missed. In that order CCSD(T), which lacks that Ti case, is off by 6%, 16%, elevenfold, eightfold and 21%. Four more cases have no calculated rate. Nearly all the rates are of silanes and germanes, and none is of Mo, W, Ru, Rh or Ir, nor of an exchange between centres, a silylation, an addition to an oxo or a transfer of O.", "In 47 random cases with a rate, most of them small, a separate search from other random starts gave one over ten times higher in 1 (2%), by 300,000 times, and over ten times lower in 2.", "DFT refines only the potential's lowest saddle for a stage, unless that fails. "], "caution": "Some of these results are doubtful; see the notes after them.", "molecules": {"Ru(C6H6)": {"repeated": "So it was repeated in ωB97X-V, which gave any structure and vibrations here. ", "spin": "triplet", "other_spins_over_it_kJ_mol": {"singlet, as one determinant that mixes spins (⟨S²⟩ is 1.01 in ωB97M-V), so the pure spin's gap can be twice this": {"ωB97M-V": 33.9, "PW6B95-D3(BJ)": 31.0, "PBE0-D3(BJ)": 33.7, "r²SCAN-D4": 37.4}}, "charges_e": ["Ru +0.20"], "dipole_D": 0.64, "symmetry_number": 6}, "Si2H6": {"spin": "singlet", "reacting_bonds": ["Si–Si 2.33 Å, order 0.95"], "charges_e": ["Si +0.20"], "dipole_D": 0.0, "symmetry_number": 6}, "Ru(C6H6)(SiH3)2": {"spin": "triplet", "reacting_bonds": ["Ru–Si 2.37 Å, order 0.82", "Ru–Si 2.39 Å, order 0.81"], "charges_e": ["Ru +0.17"], "dipole_D": 6.11, "symmetry_number": 1}}, "the_parted_bond_in_the_product": "Si–Si 2.78 Å, order 0.34", "of_which_zero_point_kJ_mol": 7.5, "reaction_entropy_at_298_K_J_mol_K": -140.8, "paths": [{"whole_spin": "triplet", "tries": 80, "path": "The lowest found. A lower one may exist.", "stages": [{"no_barrier": "On the potential the free reactants can fall together into the product with no barrier. ωB97X-D3(BJ) single points at 27 places on that approach, from -19 to -178 kJ/mol over those molecules in their lowest spins, show none over 4 kJ/mol, though one between two of them wouldn't show, and that functional and basis tend to bind more than ωB97M-V does."}]}], "rates": {"no_saddle": "The methods enter only by the reaction's free energy, so their agreement says nothing of the rate's error.", "°C": [100, 200, 300, 400], "log10_rate_constant_cm3_per_molecule_and_s": {"hard spheres": [-9.5, -9.4, -9.4, -9.4]}, "ωB97M-V_log10_chance_per_collision": [0.0, 0.0, 0.0, 0.0], "ωB97M-V_limited_at_300_°C_by": "the reactants' meeting, so this is only a ceiling, and the need to line up can make the real rate far lower"}, "doubts": ["A single product has to lose its energy in collisions, so at a reactor's low pressure the rate can be far lower, or the product may fall apart in another way.", "Some of these results are doubtful; see the notes after them."], "notes_on_the_results": {"caution": ["No singlet minimum was found for Ru(C6H6)(SiH3)2. In ωB97X-D3(BJ) every such start rearranged, the best to a form at least 124 kJ/mol lower, in which one Si–H bond has parted. So the values below are for a high-lying triplet, and not for what the pair would really form."], "doubts": ["In ωB97X-D3(BJ) Ru(C6H6)(SiH3)2 has a singlet form at least 124 kJ/mol lower, in which one Si–H bond has parted, so it may not last.", "In the product the parted bond is only 0.45 Å longer than it was, so some of it remains, as a bridge or as in a σ complex."]}, "run_times": ["search over shapes, conformers and spins, with the learned potential OrbMol-v2, 3 runs (8 to 21 atoms): 16 to 111 s each on 4 vCPUs (AMD EPYC, Intel Xeon).", "ωB97X-D3(BJ) relaxations and vibrations, and single points in four functionals, in PySCF, 2 runs (13 to 21 atoms): 1,203 to 4,706 s each on 8 vCPUs (AMD EPYC).", "ωB97X-D3(BJ) relaxations and vibrations, and single points in four functionals, in PySCF (8 atoms): 60 s on 4 vCPUs (AMD EPYC).", "search for a reaction's path, with the learned potential OrbMol-v2 (21 atoms): 547 s on 16 vCPUs (AMD EPYC).", "ωB97X-D3(BJ) single points along a path, in PySCF (21 atoms): 2,390 s on 8 vCPUs (AMD EPYC).", "ωB97X-V relaxations and vibrations, and single points in four functionals, in PySCF (13 atoms): 893 s on 16 vCPUs (AMD EPYC)."]}